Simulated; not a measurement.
{"subject": "Diffusion of the Si interstitial along the coincidence interface of Si-terminated CoSi2(111) with bcc Ta(110)", "series": ["Interstitials diffusing along the coincidence interface of Si-terminated CoSi2(111) with bcc Ta(110), in which the moving element changes", "Diffusion of the Si interstitial along interfaces of CoSi2 (fluorite), in which the liner or cap changes"], "method": "Plane-wave PAW r²SCAN, at a cutoff of 510 eV, with no spin–orbit coupling, zero-point energy, tunnelling or entropy. The periodic cell has 184 sites and one defect, 9.9 Å from its images. Its size is fixed, as are the atoms at its second interface, 12.5 Å away through the CoSi2 and 9.2 Å on the other side. The perfect crystal's cell has 96 sites, and meshes that are about as dense. The perfect crystal's lowest form was also relaxed in r²SCAN in a cell of 324 sites. That changes its lowest energy by -0.23 eV in r²SCAN, and the segregation energies count from there. PBEsol and RPBE take r²SCAN's change. The perfect crystal's barriers are still the smaller cell's. A learned potential proposed the defect's forms and the hops between them, some of several atoms at once, from 4.5 Å into the CoSi2, where heights are negative, to 1.0 Å beyond the interface. An optimiser of ours then relaxed on r²SCAN's forces the forms that might be lowest, and the forms and saddles of the lowest routes, aiming at 0.03 eV/Å, on 4 k-points and with a Gaussian smearing of 0.25 eV. Those runs had no spin. Each relaxed hop was traced from end to end, in steps that move no atom by more than about 1 Å, so a short one may have no points but its ends and its top. No frequencies were calculated. Each energy is a single point on 23 k-points, with a search for lower electronic states, extrapolated from a smearing of 0.15 eV. There the program solves a few k-points and interpolates to the rest, and the search's trials take a coarser mesh. The other methods are such single points on r²SCAN's deciding structures, on 23 k-points, scaled to their own volume of CoSi2: PBEsol (390 eV, lengths × 0.9993) and RPBE (390 eV, lengths × 1.0144). Lengths, charges and moments are r²SCAN's. A route is a chain of hops that carries the defect on without end, at least partly along the named direction, and its migration barrier is its highest point over that defect's lowest form. Forms with Si on the other element's site, beside an extra atom of that, were sought too, and a barrier counts from one if it's lowest. Hops to them weren't sought systematically, though any that turned up count, and that atom wasn't followed away. The clean interface has the crystal's composition, and a strongly bound defect may mean that a real one doesn't. Each migration barrier counts from the lowest state in its own cell, so where the interface binds the mover it can have a higher one than the crystal and still carry more.", "known_errors": "In random cases without a gap, a second search, twice as hard and on another potential, changed the easiest direction's value by 0.03 eV on average (2% of the mean value), and by over 0.1 eV in 4 of 32, and the other direction's by 0.02 eV on average (1% of the mean value), and by over 0.1 eV in 3 of 32. In tests, mostly of metals' grain boundaries, a new search in a cell of about twice the area changed the easiest direction's value by 0.15 eV on average (8% of the mean value), and by over 0.1 eV in 7 of 12, and the other direction's by 0.13 eV on average (6% of the mean value), and by over 0.1 eV in 3 of 11. One ordered boundary or interface at 0 K isn't a real one, which is more disordered and has many routes. ", "lab_check": "This sort missed its lab check, of activation energies along wires' interfaces. Differences between liners or caps were off by 0.39 eV, or 128% of their measured size. Real liners and caps are often amorphous, and ours are crystals.", "clean_interface": {"method": "r²SCAN", "surface_cells_of_wire_and_partner": [5, 8], "angle_between_their_shortest_lattice_vectors_deg": 24.7, "wire_strain_percent": 0, "partner_principal_strains_percent": [0.5, -1.5], "wire_thickness_A": 12.5, "partner_thickness_A": 9.2, "wire_atoms_in_a_full_layer": 30, "wire_atoms_added_at_the_interface": 0, "wires_outer_layers": [{"atoms": 30, "spacing_from_the_partners_first_layer_A": 2.74}], "pairs_across_the_interface": {"Co-Ta": {"shortest_A": 2.75, "within_3.55_A": {"pairs_per_nm2": 21.3, "mean_A": 3.1}}, "Si-Ta": {"shortest_A": 2.46, "within_3.37_A": {"pairs_per_nm2": 26.2, "mean_A": 2.78}}}, "a_layer_of_the_wire": "It has 3 planes, over which its values are means. The outermost plane is 2.08 Å from the partner's first layer.", "work_of_separation_J_m2": 3.91, "work_of_parting_one_layer_within_the_wire_J_m2": 3.05, "found_by": "learned potentials' searches over translations and the number of the wire's formula units, with the lowest forms relaxed in r²SCAN. The orientation and termination were chosen, and the interface was kept sharp."}, "doubts": ["Some of these results are doubtful; see the notes after them."], "in_the_perfect_crystal": [{"defect": "the Si interstitial", "searched": {"PET-MAD": {"starts": 61, "forms": 1, "paths": 4}, "r²SCAN": {"forms": 4, "paths": 1}}, "forms": [{"form": "A", "antisites": ["Si on Co"], "atoms_between_sites": ["Co"], "Si_atom_farthest_off_a_site": {"neighbours_A": {"Si": [2.44, 2.45, 2.45, 2.45, 2.45, 2.46, 2.46, 2.46]}, "next_atom_beyond_those_A": 3.72, "Voronoi_volume_A3": 12.7, "from_the_nearest_Si_site_A": 2.3, "Bader_charge_e": -0.79}, "host_atoms_well_off_their_sites": 2, "over_the_lowest_form_eV": {"r²SCAN": 0.0}}, {"form": "B", "antisites": ["Si on Co"], "atoms_between_sites": ["Co"], "Si_atom_farthest_off_a_site": {"neighbours_A": {"Co": [2.23], "Si": [2.41, 2.41, 2.41, 2.42, 2.58, 2.58, 2.59, 2.59]}, "next_atom_beyond_those_A": 3.72, "Voronoi_volume_A3": 12.5, "from_the_nearest_Si_site_A": 2.28, "Bader_charge_e": -0.43}, "host_atoms_well_off_their_sites": 2, "over_the_lowest_form_eV": {"r²SCAN": 0.09}}, {"form": "C", "atoms_between_sites": ["Si"], "Si_atom_farthest_off_a_site": {"neighbours_A": {"Si": [2.47, 2.47, 2.47, 2.47, 2.47, 2.48, 2.48, 2.48], "Co": [2.54, 2.54, 2.54, 2.54, 2.54, 2.55]}, "next_atom_beyond_those_A": 4.4, "Voronoi_volume_A3": 10.5, "from_the_nearest_Si_site_A": 2.3, "Bader_charge_e": 0.46}, "host_atoms_well_off_their_sites": 1, "over_the_lowest_form_eV": {"r²SCAN": 0.97}}], "main_hops": [{"hop": 1, "between_forms": ["C", "C"], "atoms_that_move_A": [["Si", 2.25], ["Si", 2.25]], "Si_at_the_top": {"neighbours_A": {"Co": [2.12, 2.23, 2.23], "Si": [2.2, 2.3, 2.3]}, "next_atom_beyond_those_A": 2.6, "Voronoi_volume_A3": 11.8}, "top_over_its_two_ends_eV": {"r²SCAN": [2.06, 2.06]}, "top_over_the_lowest_form_eV": {"r²SCAN": 3.03}}], "lowest_route_in_any_direction": {"hops_in_a_repeat": 1, "repeat_A": 3.76, "highest_hop": 1, "migration_barrier_eV": {"r²SCAN": 3.03, "PBEsol": 2.78, "RPBE": 2.61}}}], "at_the_interface": [{"defect": "the Si interstitial", "searched": {"PET-MAD": {"starts": 327, "forms": 37, "paths": 328}, "r²SCAN": {"forms": 13, "paths": 4, "further_tops_looked_at": 1}}, "forms": [{"form": "A", "antisites": ["Si on Co"], "atoms_between_sites": ["Co"], "Si_atom_farthest_off_a_site": {"height_A": -1.44, "neighbours_A": {"Co": [2.15], "Si": [2.36, 2.45, 2.48, 2.73, 2.76, 2.8, 2.81], "Ta": [2.78]}, "next_atom_beyond_those_A": 3.22, "Voronoi_volume_A3": 13.9, "from_the_nearest_Si_site_A": 2.25, "Bader_charge_e": 0.0}, "host_atoms_well_off_their_sites": 2, "over_the_lowest_form_eV": {"r²SCAN": 0.0}}, {"form": "B", "atoms_between_sites": ["Si"], "Si_atom_farthest_off_a_site": {"height_A": -0.51, "neighbours_A": {"Si": [2.25, 2.37, 2.47, 2.55], "Co": [2.27, 2.38, 2.41], "Ta": [2.45, 2.48, 2.7]}, "next_atom_beyond_those_A": 3.58, "Voronoi_volume_A3": 11.2, "from_the_nearest_Si_site_A": 1.92, "Bader_charge_e": -0.11}, "host_atoms_well_off_their_sites": 1, "over_the_lowest_form_eV": {"r²SCAN": 0.01}}, {"form": "C", "atoms_between_sites": ["Si", "Si"], "Si_atom_farthest_off_a_site": {"height_A": -0.48, "neighbours_A": {"Co": [2.25, 2.35, 2.5], "Si": [2.27, 2.35, 2.43, 2.74], "Ta": [2.39, 2.53, 2.66]}, "next_atom_beyond_those_A": 3.13, "Voronoi_volume_A3": 11.2, "from_the_nearest_Si_site_A": 1.69, "Bader_charge_e": -0.14}, "host_atoms_well_off_their_sites": 2, "over_the_lowest_form_eV": {"r²SCAN": 0.08}}, {"form": "D", "atoms_between_sites": ["Si", "Si"], "Si_atom_farthest_off_a_site": {"height_A": -0.6, "neighbours_A": {"Co": [2.12, 2.39], "Si": [2.24, 2.33], "Ta": [2.41, 2.55, 2.58]}, "next_atom_beyond_those_A": 2.76, "Voronoi_volume_A3": 12.1, "from_the_nearest_Si_site_A": 1.55}, "host_atoms_well_off_their_sites": 2, "over_the_lowest_form_eV": {"r²SCAN": 0.11}}, {"form": "E", "atoms_between_sites": ["Si"], "Si_atom_farthest_off_a_site": {"height_A": -0.49, "neighbours_A": {"Si": [2.25, 2.34, 2.48, 2.55], "Co": [2.26, 2.4, 2.41], "Ta": [2.45, 2.48, 2.69]}, "next_atom_beyond_those_A": 3.56, "Voronoi_volume_A3": 11.2, "from_the_nearest_Si_site_A": 1.92, "Bader_charge_e": -0.1}, "host_atoms_well_off_their_sites": 1, "over_the_lowest_form_eV": {"r²SCAN": 0.17}}, {"form": "F", "atoms_between_sites": ["Si", "Si"], "Si_atom_farthest_off_a_site": {"height_A": -0.6, "neighbours_A": {"Co": [2.11, 2.38], "Si": [2.25, 2.34], "Ta": [2.41, 2.54, 2.6]}, "next_atom_beyond_those_A": 2.74, "Voronoi_volume_A3": 12.1, "from_the_nearest_Si_site_A": 1.61, "Bader_charge_e": -0.23}, "host_atoms_well_off_their_sites": 2, "over_the_lowest_form_eV": {"r²SCAN": 0.21}}, {"form": "G", "atoms_between_sites": ["Co", "Si", "Si"], "Si_atom_farthest_off_a_site": {"height_A": -0.5, "neighbours_A": {"Co": [2.25, 2.32, 2.45], "Si": [2.27, 2.36, 2.44, 2.79], "Ta": [2.4, 2.53, 2.68]}, "next_atom_beyond_those_A": 3.15, "Voronoi_volume_A3": 11.1, "from_the_nearest_Si_site_A": 1.67, "Bader_charge_e": -0.12}, "host_atoms_well_off_their_sites": 2, "over_the_lowest_form_eV": {"r²SCAN": 0.27}}, {"form": "H", "atoms_between_sites": ["Co", "Si", "Si"], "Si_atom_farthest_off_a_site": {"height_A": -0.82, "neighbours_A": {"Co": [2.21], "Si": [2.43, 2.46, 2.6, 2.68], "Ta": [2.64, 2.66]}, "next_atom_beyond_those_A": 3.02, "Voronoi_volume_A3": 14.5, "from_the_nearest_Si_site_A": 2.13, "Bader_charge_e": -0.22}, "host_atoms_well_off_their_sites": 3, "over_the_lowest_form_eV": {"r²SCAN": 0.33}}, {"form": "I", "antisites": ["Si on Co"], "atoms_between_sites": ["Co", "Si"], "Si_atom_farthest_off_a_site": {"height_A": -0.87, "neighbours_A": {"Si": [2.46, 2.53, 2.53, 2.54, 2.63], "Ta": [2.63, 2.65]}, "next_atom_beyond_those_A": 2.93, "Voronoi_volume_A3": 15.0, "from_the_nearest_Si_site_A": 1.97, "Bader_charge_e": -0.45}, "host_atoms_well_off_their_sites": 3, "over_the_lowest_form_eV": {"r²SCAN": 0.4}}], "main_hops": [{"hop": 1, "between_forms": ["D", "B"], "atoms_that_move_A": [["Si", 1.16], ["Si", 0.85]], "Si_at_the_top": {"height_A": -0.77, "neighbours_A": {"Co": [2.11, 2.27], "Si": [2.29, 2.36], "Ta": [2.47, 2.49]}, "next_atom_beyond_those_A": 2.82, "Voronoi_volume_A3": 12.5, "Bader_charge_e": -0.23}, "top_over_its_two_ends_eV": {"r²SCAN": [0.17, 0.26]}, "top_over_the_lowest_form_eV": {"r²SCAN": 0.28}}, {"hop": 2, "between_forms": ["F", "B"], "atoms_that_move_A": [["Si", 1.08], ["Si", 1.01]], "Si_at_the_top": {"height_A": -0.56, "neighbours_A": {"Si": [2.2, 2.53, 2.54, 2.65], "Co": [2.25, 2.38, 2.45], "Ta": [2.42, 2.47]}, "next_atom_beyond_those_A": 3.09, "Voronoi_volume_A3": 11.7}, "top_over_its_two_ends_eV": {"r²SCAN": [0.13, 0.32]}, "top_over_the_lowest_form_eV": {"r²SCAN": 0.34}}, {"hop": 3, "between_forms": ["D", "E"], "atoms_that_move_A": [["Si", 1.13], ["Si", 1.06]], "Si_at_the_top": {"height_A": -0.54, "neighbours_A": {"Si": [2.2, 2.44, 2.56, 2.59], "Co": [2.32, 2.36, 2.4], "Ta": [2.43, 2.48, 2.9]}, "next_atom_beyond_those_A": 3.31, "Voronoi_volume_A3": 11.5}, "top_over_its_two_ends_eV": {"r²SCAN": [0.29, 0.23]}, "top_over_the_lowest_form_eV": {"r²SCAN": 0.4}}, {"hop": 4, "between_forms": ["E", "F"], "atoms_that_move_A": [["Si", 1.24], ["Si", 0.88]], "Si_at_the_top": {"height_A": -0.79, "neighbours_A": {"Co": [2.1, 2.25], "Si": [2.31, 2.35], "Ta": [2.49, 2.49]}, "next_atom_beyond_those_A": 2.84, "Voronoi_volume_A3": 12.7, "Bader_charge_e": -0.2}, "top_over_its_two_ends_eV": {"r²SCAN": [0.27, 0.23]}, "top_over_the_lowest_form_eV": {"r²SCAN": 0.44}}], "lowest_route_along_[-101]": {"hops_in_a_repeat": 4, "repeat_A": {"[-101]": 5.64, "[1-21]": 3.26}, "highest_hop": 4, "migration_barrier_eV": {"r²SCAN": 0.44, "PBEsol": 0.46, "RPBE": 0.38}}, "lowest_route_along_[1-21]": {"hops_in_a_repeat": 4, "repeat_A": {"[-101]": 5.64, "[1-21]": 3.26}, "highest_hop": 4, "migration_barrier_eV": {"r²SCAN": 0.44, "PBEsol": 0.46, "RPBE": 0.38}}}], "result": {"in the perfect crystal": {"migration_barrier_eV": {"r²SCAN": 3.03, "PBEsol": 2.78, "RPBE": 2.61}}, "along [-101]": {"migration_barrier_eV": {"r²SCAN": 0.44, "PBEsol": 0.46, "RPBE": 0.38}}, "along [1-21]": {"migration_barrier_eV": {"r²SCAN": 0.44, "PBEsol": 0.46, "RPBE": 0.38}}, "segregation_energy_eV_negative_if_bound": {"r²SCAN": 0.01, "PBEsol": -0.2, "RPBE": -0.18}, "easiest_top_over_the_lowest_state_in_the_perfect_crystal_eV": {"r²SCAN": 0.45, "PBEsol": 0.26, "RPBE": 0.2}, "easiest_direction_less_the_perfect_crystal_eV": {"r²SCAN": -2.59, "PBEsol": -2.33, "RPBE": -2.23}, "agreement": "The methods agree on the sign. In r²SCAN, PBEsol and RPBE the migration barrier is lower along the interface. They span 0.36 eV, or 14% of the largest.", "with_the_segregation_energy_counted": {"about": "That difference plus the segregation energy is the change in the activation energy of the flux that this defect carries, while it's dilute and in equilibrium with the perfect crystal. A strongly bound one soon fills its sites, and then gains less. Another defect may carry more.", "easiest_direction_less_the_perfect_crystal_eV": {"r²SCAN": -2.58, "PBEsol": -2.52, "RPBE": -2.41}, "agreement": "The methods agree on the sign. In r²SCAN, PBEsol and RPBE that flux has a lower activation energy along the interface. They span 0.17 eV, or 7% of the largest."}, "log10_rates": {"about": "The common logarithm of (kT/h) exp(−E/kT), per second, with that migration barrier as E. The prefactor is assumed, and entropies and correlation are left out, so it may be off by a few powers of ten. It's for a defect that is already there.", "at_100_C": {"easiest direction": {"r²SCAN": 6.9, "PBEsol": 6.7, "RPBE": 7.8, "spread": 1.1}, "perfect crystal": {"r²SCAN": -28.0, "PBEsol": -24.7, "RPBE": -22.4, "spread": 5.6}}, "at_400_C": {"easiest direction": {"r²SCAN": 9.9, "PBEsol": 9.7, "RPBE": 10.3, "spread": 0.6}, "perfect crystal": {"r²SCAN": -9.5, "PBEsol": -7.7, "RPBE": -6.4, "spread": 3.1}}}}, "structures": {"of": "the Si interstitial, at the interface, relaxed in r²SCAN", "cell_A": [[-7.5171, 6.51, 0.0], [-11.2757, -6.51, 0.0], [-0.9638, 0.3663, 21.6601]], "interface_at_z_A": 10.83, "symbols": "Co Co Co Co Co Ta Ta Ta Ta Ta Ta Ta Ta Co Co Co Co Co Ta Ta Ta Ta Ta Ta Ta Ta Si Si Si Si Si Si Si Si Si Si Si Si Si Si Si Si Si Si Si Si Co Co Co Co Co Co Co Co Co Co Co Co Co Co Co Ta Ta Ta Ta Ta Ta Ta Ta Ta Ta Ta Ta Ta Ta Ta Ta Ta Ta Ta Ta Ta Ta Ta Ta Co Co Co Co Co Co Co Co Co Co Co Co Co Co Co Ta Ta Ta Ta Ta Ta Ta Ta Ta Ta Ta Ta Ta Ta Ta Ta Ta Ta Ta Ta Ta Ta Ta Ta Si Si Si Si Si Si Si Si Si Si Si Si Si Si Si Si Si Si Si Si Si Si Si Si Si Si Si Si Si Si Si Si Si Si Si Si Si Si Si Si Si Si Si Si Si Si Si Si Si Si Si Si Si Si Si Si Si Si Si Si Si", "lowest_form_A": [[-8.58, -0.28, 0.44], [-11.56, 3.22, 21.52], [-5.88, 0.07, 21.33], [-7.77, 3.37, 21.39], [-2.26, 0.11, 21.43], [-8.97, 5.89, 18.9], [-4.03, 0.5, 18.8], [-11.76, 4.23, 18.9], [-6.56, 1.83, 18.96], [-6.92, -0.99, 18.93], [-9.18, 2.94, 18.95], [-9.56, 0.11, 18.99], [-6.44, 4.7, 18.82], [-2.95, 2.98, 0.44], [-5.92, 6.47, 21.52], [-0.24, 3.32, 21.33], [-2.13, 6.62, 21.39], [3.38, 3.36, 21.43], [-3.33, 9.15, 18.9], [1.61, 3.76, 18.8], [-6.12, 7.49, 18.9], [-0.92, 5.08, 18.96], [-1.29, 2.26, 18.93], [-3.55, 6.2, 18.95], [-3.92, 3.37, 18.99], [-0.8, 7.95, 18.82], [-7.97, 1.09, 20.92], [-9.78, 4.45, 20.94], [-4.09, 1.45, 21.07], [-5.64, 4.23, 21.1], [-5.9, -2.24, 20.91], [-8.7, 1.96, 0.83], [-3.13, -1.37, 0.68], [-5.03, 1.87, 0.8], [-6.89, 5.12, 0.7], [-6.68, -1.42, 0.64], [-2.33, 4.35, 20.92], [-4.14, 7.7, 20.94], [1.55, 4.7, 21.07], [0.0, 7.49, 21.1], [-0.26, 1.02, 20.91], [-3.06, 5.22, 0.83], [2.51, 1.88, 0.68], [0.61, 5.12, 0.8], [-1.25, 8.37, 0.7], [-1.04, 1.84, 0.64], [-6.99, -1.28, 2.87], [-8.83, 1.98, 3.12], [-3.19, -1.34, 2.93], [-5.16, 1.87, 3.06], [-6.98, 5.18, 2.96], [-5.1, -2.46, 5.92], [-6.98, 0.77, 6.25], [-8.88, 4.09, 6.17], [-3.17, 0.86, 6.03], [-5.14, 4.05, 6.12], [-10.97, 3.16, 9.29], [-5.39, -0.19, 8.64], [-7.06, 3.02, 9.38], [-1.51, -0.28, 9.42], [-9.05, -0.17, 9.45], [-13.27, 3.47, 11.78], [-2.71, 1.35, 11.82], [-10.35, 5.0, 11.95], [-5.22, 2.8, 11.92], [-5.33, -0.16, 11.83], [-7.81, 3.87, 11.86], [-7.93, 1.01, 11.84], [-10.61, 2.2, 12.0], [-11.79, 4.25, 14.21], [-6.83, -0.99, 14.22], [-8.98, 5.9, 14.22], [-9.39, 0.2, 14.28], [-4.04, 0.61, 14.22], [-6.39, 4.67, 14.22], [-6.61, 1.84, 14.23], [-9.18, 3.04, 14.27], [-10.38, 5.06, 16.55], [-5.46, -0.22, 16.53], [-13.18, 3.45, 16.57], [-8.03, 1.01, 16.61], [-2.63, 1.39, 16.56], [-10.6, 2.21, 16.58], [-5.22, 2.62, 16.56], [-7.81, 3.83, 16.56], [-1.35, 1.98, 2.85], [-3.21, 5.22, 3.07], [2.42, 1.92, 2.93], [0.5, 5.15, 3.06], [-1.33, 8.43, 2.93], [0.48, 0.8, 5.98], [-1.4, 4.07, 6.1], [-3.23, 7.37, 6.02], [2.44, 4.11, 6.07], [0.52, 7.34, 6.15], [-5.18, 6.24, 9.03], [0.44, 2.93, 8.89], [-1.44, 6.18, 9.26], [4.08, 1.16, 10.19], [-3.32, 2.95, 9.38], [-7.62, 6.78, 11.86], [2.94, 4.74, 11.93], [-4.66, 8.45, 12.29], [0.44, 5.93, 11.98], [0.29, 3.08, 11.82], [-2.11, 6.96, 12.13], [-2.35, 4.14, 11.89], [-4.99, 5.68, 11.83], [-6.22, 7.5, 14.32], [-1.25, 2.23, 14.22], [-3.24, 9.19, 14.36], [-3.8, 3.45, 14.25], [1.6, 3.87, 14.29], [-0.71, 7.9, 14.35], [-0.99, 5.06, 14.28], [-3.6, 6.27, 14.33], [-4.75, 8.33, 16.59], [0.15, 3.02, 16.55], [-7.58, 6.69, 16.56], [-2.41, 4.23, 16.6], [3.03, 4.68, 16.58], [-4.99, 5.47, 16.58], [0.43, 5.86, 16.59], [-2.17, 7.07, 16.59], [-5.04, -0.25, 2.17], [-6.94, 3.01, 2.23], [-1.32, -0.26, 2.16], [-8.95, -0.19, 2.57], [-10.68, 2.98, 2.21], [-6.99, 0.84, 3.9], [-8.84, 4.12, 3.83], [-3.2, 0.81, 3.75], [-5.15, 4.12, 3.83], [-5.09, -2.42, 3.66], [-3.17, -1.36, 5.23], [-5.13, 1.91, 5.33], [-7.02, 5.13, 5.28], [-6.99, -1.34, 5.2], [-8.86, 1.92, 5.4], [-5.01, -0.3, 6.52], [-7.02, 3.01, 6.94], [-1.39, -0.26, 6.88], [-8.92, -0.26, 6.94], [-10.79, 3.02, 6.89], [-8.97, 4.14, 8.44], [-3.28, 0.86, 8.29], [-5.17, 4.03, 8.39], [-7.31, 0.97, 8.45], [-3.7, -1.09, 9.69], [-5.19, 1.69, 9.72], [-6.96, 5.22, 9.82], [-6.94, -0.99, 9.98], [-9.09, 2.14, 9.89], [0.59, 3.01, 2.17], [-1.3, 6.26, 2.22], [4.32, 3.0, 2.16], [-3.33, 3.04, 2.56], [-5.08, 6.24, 2.21], [-1.35, 4.1, 3.82], [-3.21, 7.39, 3.74], [2.43, 4.07, 3.76], [0.51, 7.38, 3.84], [0.52, 0.84, 3.69], [2.38, 1.9, 5.23], [0.5, 5.17, 5.33], [-1.33, 8.4, 5.23], [-1.35, 1.93, 5.2], [-3.26, 5.17, 5.33], [0.53, 2.97, 6.68], [-1.35, 6.22, 6.85], [4.31, 3.01, 6.68], [-3.27, 2.99, 6.9], [-5.17, 6.25, 6.74], [-3.26, 7.16, 8.13], [2.27, 4.15, 8.32], [0.44, 7.37, 8.4], [0.4, 0.75, 8.25], [-1.49, 4.05, 8.35], [1.85, 1.71, 10.02], [0.43, 4.93, 9.73], [-1.12, 8.19, 10.1], [-1.27, 2.0, 9.87], [-3.38, 5.2, 9.81], [-5.21, -2.41, 8.19], [-7.15, -3.36, 9.39]], "top_of_the_easiest_route_A": [[-8.58, -0.28, 0.44], [-11.56, 3.22, 21.52], [-5.88, 0.07, 21.33], [-7.77, 3.37, 21.39], [-2.26, 0.11, 21.43], [-8.97, 5.89, 18.9], [-4.03, 0.5, 18.8], [-11.76, 4.23, 18.9], [-6.56, 1.83, 18.96], [-6.92, -0.99, 18.93], [-9.18, 2.94, 18.95], [-9.56, 0.11, 18.99], [-6.44, 4.7, 18.82], [-2.95, 2.98, 0.44], [-5.92, 6.47, 21.52], [-0.24, 3.32, 21.33], [-2.13, 6.62, 21.39], [3.38, 3.36, 21.43], [-3.33, 9.15, 18.9], [1.61, 3.76, 18.8], [-6.12, 7.49, 18.9], [-0.92, 5.08, 18.96], [-1.29, 2.26, 18.93], [-3.55, 6.2, 18.95], [-3.92, 3.37, 18.99], [-0.8, 7.95, 18.82], [-7.97, 1.09, 20.92], [-9.78, 4.45, 20.94], [-4.09, 1.45, 21.07], [-5.64, 4.23, 21.1], [-5.9, -2.24, 20.91], [-8.7, 1.96, 0.83], [-3.13, -1.37, 0.68], [-5.03, 1.87, 0.8], [-6.89, 5.12, 0.7], [-6.68, -1.42, 0.64], [-2.33, 4.35, 20.92], [-4.14, 7.7, 20.94], [1.55, 4.7, 21.07], [0.0, 7.49, 21.1], [-0.26, 1.02, 20.91], [-3.06, 5.22, 0.83], [2.51, 1.88, 0.68], [0.61, 5.12, 0.8], [-1.25, 8.37, 0.7], [-1.04, 1.84, 0.64], [-7.02, -1.25, 2.85], [-8.87, 2.0, 3.1], [-3.25, -1.31, 2.92], [-5.19, 1.91, 3.04], [-7.01, 5.21, 2.93], [-5.21, -2.42, 5.99], [-7.06, 0.82, 6.22], [-8.97, 4.16, 6.04], [-3.28, 0.94, 5.99], [-5.17, 4.16, 6.04], [-10.98, 3.24, 9.25], [-5.5, -0.11, 8.66], [-7.19, 3.18, 9.07], [-1.73, 0.01, 9.22], [-9.12, -0.1, 9.5], [-13.19, 3.49, 11.81], [-2.54, 1.26, 11.86], [-10.21, 4.91, 11.82], [-5.0, 2.55, 12.09], [-5.32, -0.22, 11.79], [-7.66, 3.61, 12.05], [-7.97, 0.83, 11.84], [-10.64, 2.15, 11.86], [-11.74, 4.21, 14.18], [-6.81, -1.08, 14.2], [-8.89, 5.83, 14.19], [-9.4, 0.14, 14.27], [-3.96, 0.52, 14.22], [-6.32, 4.6, 14.36], [-6.59, 1.74, 14.28], [-9.19, 2.96, 14.26], [-10.36, 5.05, 16.52], [-5.44, -0.26, 16.53], [-13.17, 3.44, 16.54], [-8.02, 0.96, 16.6], [-2.59, 1.37, 16.55], [-10.59, 2.2, 16.57], [-5.19, 2.58, 16.6], [-7.79, 3.79, 16.57], [-1.37, 2.01, 2.86], [-3.21, 5.26, 3.1], [2.42, 1.94, 2.95], [0.46, 5.16, 3.07], [-1.38, 8.45, 2.96], [0.46, 0.84, 5.99], [-1.39, 4.09, 6.25], [-3.3, 7.39, 6.19], [2.41, 4.17, 6.05], [0.45, 7.39, 6.17], [-5.35, 6.36, 9.34], [0.23, 3.1, 8.68], [-1.44, 6.32, 9.36], [4.05, 3.08, 9.38], [-3.53, 3.17, 9.48], [-7.38, 6.7, 11.8], [2.96, 4.59, 11.85], [-4.63, 8.29, 11.95], [0.43, 5.89, 12.0], [0.32, 3.03, 11.79], [-2.1, 7.06, 11.93], [-2.23, 4.12, 11.84], [-4.74, 5.5, 12.22], [-6.11, 7.47, 14.24], [-1.15, 2.17, 14.2], [-3.28, 9.15, 14.24], [-3.69, 3.39, 14.32], [1.64, 3.82, 14.23], [-0.71, 7.89, 14.25], [-0.94, 5.01, 14.26], [-3.47, 6.3, 14.38], [-4.72, 8.32, 16.56], [0.19, 3.0, 16.53], [-7.54, 6.66, 16.55], [-2.37, 4.22, 16.62], [3.04, 4.64, 16.56], [-4.95, 5.45, 16.61], [0.45, 5.85, 16.58], [-2.13, 7.08, 16.59], [-5.08, -0.22, 2.17], [-6.98, 3.04, 2.22], [-1.35, -0.23, 2.16], [-9.0, -0.18, 2.56], [-10.73, 3.0, 2.22], [-7.03, 0.87, 3.88], [-8.89, 4.16, 3.76], [-3.24, 0.85, 3.72], [-5.17, 4.16, 3.78], [-5.15, -2.39, 3.7], [-3.29, -1.3, 5.21], [-5.22, 1.98, 5.3], [-7.07, 5.2, 5.24], [-7.04, -1.3, 5.2], [-8.94, 1.96, 5.38], [-5.09, -0.24, 6.54], [-7.09, 3.08, 6.8], [-1.48, -0.16, 6.81], [-9.0, -0.2, 6.94], [-10.89, 3.06, 6.84], [-9.18, 4.24, 8.23], [-3.5, 1.03, 8.26], [-5.22, 4.19, 8.18], [-5.35, -2.37, 8.28], [-7.41, 1.02, 8.44], [-3.77, -1.01, 9.66], [-5.39, 1.78, 9.76], [-7.02, -1.15, 9.85], [-9.04, 2.28, 9.89], [0.58, 3.03, 2.18], [-1.32, 6.29, 2.22], [4.3, 3.02, 2.16], [-3.35, 3.08, 2.56], [-5.08, 6.26, 2.21], [-1.38, 4.13, 3.9], [-3.24, 7.4, 3.84], [2.4, 4.1, 3.76], [0.46, 7.41, 3.86], [0.5, 0.86, 3.7], [2.4, 1.94, 5.25], [0.46, 5.24, 5.35], [-1.43, 8.44, 5.3], [-1.4, 1.96, 5.21], [-3.26, 5.24, 5.37], [0.58, 3.0, 6.55], [-1.43, 6.32, 6.96], [4.19, 3.04, 6.9], [-3.33, 3.07, 6.85], [-5.23, 6.34, 6.9], [-3.42, 7.44, 8.46], [2.29, 4.21, 8.33], [0.38, 7.47, 8.45], [0.3, 0.83, 8.3], [-1.72, 4.24, 8.47], [1.92, 2.13, 9.7], [0.38, 4.98, 9.73], [-1.46, 8.49, 9.82], [-1.39, 2.16, 9.83], [-3.4, 5.47, 9.97], [-5.79, 4.33, 10.38], [-8.0, 5.04, 10.04]]}, "notes_on_the_results": {"doubts": ["For the Si interstitial, at the interface: the host can rebuild around it into a structure that is 0.56 eV lower in r²SCAN, at the relaxations' settings. That was set aside, so its forms here are only metastable, and a route through rebuilt ones might have a lower top.", "For the Si interstitial, at the interface: its lowest form has an atom on another element's site, and might come apart.", "For the Si interstitial, in the perfect crystal: its lowest form has an atom on another element's site, and might come apart."]}, "run_times": ["search for forms and paths on the learned potential PET-MAD (185 atoms): 4,426 s on 16 vCPUs (Intel Xeon).", "r²SCAN relaxations of forms, paths and saddles in the DFT code, 15 runs (185 atoms): 509 to 3,249 s each on 16 vCPUs (AMD EPYC, Intel Xeon).", "search for forms and paths on the learned potential PET-MAD, 6 runs (97 to 185 atoms): 1 to 579 s each on 8 vCPUs (AMD EPYC, Intel Xeon).", "r²SCAN single point, with a search for lower electronic states, in the DFT code, 14 runs (184 to 185 atoms): 58 to 68 s each on one H200.", "PBEsol stresses of the perfect crystal, for its lattice, in the DFT code (3 atoms): 6 s on 16 vCPUs (AMD EPYC).", "PBEsol single point, with a search for lower electronic states, in the DFT code, 5 runs (184 to 185 atoms): 29 to 40 s each on one H200.", "RPBE stresses of the perfect crystal, for its lattice, in the DFT code (3 atoms): 6 s on 16 vCPUs (AMD EPYC).", "RPBE single point, with a search for lower electronic states, in the DFT code, 5 runs (184 to 185 atoms): 30 to 38 s each on one H200.", "r²SCAN relaxations of forms, paths and saddles in the DFT code, 4 runs (97 atoms): 170 to 357 s each on 8 vCPUs (AMD EPYC, Intel Xeon).", "r²SCAN single point, with a search for lower electronic states, in the DFT code, 6 runs (96 to 97 atoms): 333 to 702 s each on 8 vCPUs (AMD EPYC).", "PBEsol single point, with a search for lower electronic states, in the DFT code, 3 runs (96 to 97 atoms): 149 to 208 s each on 8 vCPUs (AMD EPYC).", "RPBE single point, with a search for lower electronic states, in the DFT code, 3 runs (96 to 97 atoms): 137 to 259 s each on 8 vCPUs (AMD EPYC, Intel Xeon).", "r²SCAN relaxation (97 atoms): 82 s on 8 vCPUs (AMD EPYC).", "r²SCAN relaxation (325 atoms): 16 s on one H100.", "r²SCAN single point, with a search for lower electronic states, in the DFT code, 2 runs (324 to 325 atoms): 81 to 88 s each on one H100."]}